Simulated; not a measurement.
{"property": "nucleation of a metal on a surface: a small cluster, flat against heaped", "metal": "Pt", "atoms": 5, "substrate": "Si(111), with one CH₃ on each top Si atom", "series": ["Pt clusters on Si(111), with one CH₃ on each top Si atom, by the number of atoms", "Clusters of 5 atoms on Si(111), with one CH₃ on each top Si atom, by the metal", "Clusters of 5 Pt atoms, by the substrate"], "slab": "The slab was cut from the bulk crystal, with 3 bilayers and an H-capped back. The lowest bilayer and its H are held. Its cell has 99 atoms. A cluster on top may be only metastable, and bindings can't be compared between metals here.", "method": "Plane-wave PAW DFT, with a dipole correction, a 2×2 k-mesh and 0.03 eV of Gaussian smearing, from which the energies are extrapolated to none. r²SCAN+rVV10 (cutoff 570 eV) chose the structures. PBEsol (510 eV) and rev-vdW-DF2 (510 eV) relaxed those again wherever they give a value, with no wider search. All are on r²SCAN+rVV10's lattice. In the DFT code each final energy had a search for lower electronic states with collinear spins, which doesn't try every magnetic order. There is no spin–orbit, zero-point or thermal term, and no vibrations were calculated. The free atom is in each method's lowest state, which needn't be the real atom's.", "search": "The learned potentials PET-MAD-S v1.6.0 and PET-OMat-S v1.0.0 (with D3) and a third one relaxed 550 random, grown and altered starts, some of them as deep as the lone adatom, and any that split or came within 4.3 Å of its periodic image was dropped. r²SCAN+rVV10 at 450 eV on a 1×1 k-mesh shifted off Γ began to relax 30 of their low structures, and went on with 12, of which 6 had the full settings. A potential also chose some of the relaxations' steps, but every structure here ends on DFT's own forces (at most 0.06 eV/Å, or 0.08 in the other relaxed methods).", "definitions": "A cluster is heaped if an atom sits on top of others, or stands over 1.2 Å above one and clearly further from the slab, so an upright one counts. Any other is called flat, and can be tilted, puckered or even three-dimensional. Either may be a saddle. One under which a bond of the slab has parted counts apart, as reacted. Reactions, alloying and defects weren't searched for. But for their difference, the energies are of the lower of flat and heaped, and a positive binding is a gain.", "known_errors": "This method missed our own marks against measurements. In r²SCAN+rVV10, dimers' binding on metals had a median error of 47% (0.09 eV; always guessing the measured median gives 34%), too strong in 6 of 14, with the right sign in 10 of 11 changes over 0.1 eV. Lone atoms' binding, nearly all on metals, had a median error of 26% (0.53 eV; always guessing the measured median gives 15%), too strong in 21 of 26, with the right sign in 48 of 62 changes over 0.1 eV. Whether the flat cluster of six is the lower gave the observed wetting in 50 of 59 pairs, and wrongly said 'wets' in 9 and 'does not wet' in 0, while guessing that metals alone are wetted gets 50. No nitride, silica or passivated face was among these. A search of twice the effort from another seed, on 25 random pairs of this sort, ended over 0.1 eV lower for 8 of 129 structures and as much higher for 1 (by at most 1.2 eV, or 11% of that one's binding against free atoms). It found 6 forms that the first hadn't, and missed 3. With a denser mesh (and a metal one layer thicker) or a wider sheet, the binding per atom of 12 clusters of four against free atoms moved by at most 0.09 eV (2%). Heaped less flat moved by at most 0.11 eV (10% of its mean size), but for one case whose new search missed the lowest heap, by 2.0 eV.", "doubts": ["Some of these results are doubtful; see the notes after them."], "energies_eV": {"binding per atom, against lone adatoms": {"PBEsol": -0.76}, "binding of the last atom, against a lone adatom": {"PBEsol": -0.14}, "energy per atom over the bulk metal": {"PBEsol": 2.62}, "binding per atom, against free atoms": {"PBEsol": 3.8}}, "agreement_on_the_sign": {"binding per atom, against lone adatoms": "all 3 methods agree"}, "changes_of_form": ["In PBEsol the flat cluster became heaped.", "Of the flat structures that r²SCAN+rVV10 followed, 6 became heaped. So the one that is given may be barely stable, or a saddle."], "reacted_over_the_lowest_intact_in_r²SCAN+rVV10_eV": -7.51, "structures_in_r²SCAN+rVV10": {"surface_cell_ang": [[11.53, 0.0], [-5.77, 9.99]], "flat": {"shape": "planar", "raised_atoms": 0, "distances_between_neighbours_ang": [2.43, 2.43, 2.44, 2.44, 2.46, 2.47], "each_atom's_nearest_in_the_slab_ang": ["H 2.72, H 2.75, H 3.02", "H 2.89, H 2.99, H 3.02", "H 3.21", "H 3.11, H 3.15, H 3.50, C 3.51, H 3.55", "H 2.57, H 2.84"], "heights_over_the_clean_slab's_highest_atom_but_H_ang": [2.86, 2.93, 3.38, 3.34, 2.8], "largest_move_of_a_slab_atom_but_H_ang": 0.04, "bader_charge_e": -0.19, "atoms'_Hirshfeld_moments_muB": [0.3, 0.3, 0.6, 0.6, 0.6], "moment_of_the_cell_muB": 2.3, "work_function_eV": 5.12, "binding_within_the_cluster_lifted_off_and_frozen_eV": 15.19, "binding_of_that_frozen_cluster_to_the_slab_eV": 1.0, "distance_to_its_periodic_image_ang": 6.9, "atoms_from_its_middle_ang": ["Pt 2.02 -0.87 -0.20", "Pt 1.62 1.53 -0.13", "Pt -0.32 -1.29 0.32", "Pt -0.75 1.10 0.28", "Pt -2.57 -0.48 -0.26"], "nearest_slab_atoms_ang": ["H -3.50 -0.45 -2.66", "H 2.03 -2.07 -2.64", "H 2.59 0.20 -2.67", "H -1.25 0.18 -2.69", "H 2.22 2.82 -2.65", "H -1.80 -2.06 -2.64", "H 0.13 1.27 -2.70", "H 0.38 -0.46 -2.70", "H -3.72 1.30 -2.69", "C -4.12 0.36 -3.07", "H 4.22 -0.47 -2.69"]}, "heaped": {"shape": "three-dimensional", "raised_atoms": 2, "distances_between_neighbours_ang": [2.46, 2.47, 2.48, 2.49, 2.52, 2.52, 2.66], "each_atom's_nearest_in_the_slab_ang": ["H 3.53", "H 1.91, H 2.16, C 2.39", "H 1.77, C 2.36", "H 4.10", "H 1.77, C 2.37"], "heights_over_the_clean_slab's_highest_atom_but_H_ang": [3.8, 2.04, 1.77, 4.1, 2.04], "largest_move_of_a_slab_atom_but_H_ang": 0.28, "bader_charge_e": -0.22, "atoms'_Hirshfeld_moments_muB": [0.3, 0.1, -0.2, -0.1, 0.0], "moment_of_the_cell_muB": 0.0, "highest_filled_and_lowest_empty_level_on_the_mesh_from_the_vacuum_eV": [-4.96, -4.28], "binding_within_the_cluster_lifted_off_and_frozen_eV": 15.01, "binding_of_that_frozen_cluster_to_the_slab_eV": 2.04, "distance_to_its_periodic_image_ang": 7.2, "atoms_from_its_middle_ang": ["Pt -0.27 -1.19 1.05", "Pt -1.94 -1.61 -0.71", "Pt -0.29 0.23 -0.98", "Pt 0.59 1.15 1.35", "Pt 1.90 1.43 -0.71"], "nearest_slab_atoms_ang": ["H -0.21 0.66 -2.69", "H 2.02 1.78 -2.44", "H -2.29 -2.57 -2.33", "H -3.11 -0.89 -2.38", "C -0.98 1.53 -2.82", "C 3.11 1.51 -2.75", "C -3.13 -1.93 -2.76", "H 3.49 0.55 -2.39", "H -1.99 1.35 -2.47", "H 1.57 -1.16 -2.31", "H -0.59 2.47 -2.44", "H 3.79 2.32 -2.47", "H 0.20 -2.24 -2.29", "H -4.10 -2.36 -2.52", "H 1.46 3.86 -2.31", "C 1.17 -2.06 -2.77", "H -0.72 -4.19 -2.36"]}, "reacted": {"shape": "planar", "distances_between_neighbours_ang": [2.63, 2.66, 2.69, 2.81, 2.99], "each_atom's_nearest_in_the_slab_ang": ["H 1.68, C 1.99", "H 1.92, C 2.04, Si 2.24", "C 2.14, Si 2.35, Si 2.44", "Si 2.29, Si 2.36, Si 2.39, Si 2.43, Si 2.45", "Si 2.33, Si 2.37, Si 2.39, Si 2.46, Si 2.48, Si 2.54"], "heights_over_the_clean_slab's_highest_atom_but_H_ang": [0.28, 0.41, -1.19, -2.47, -2.01], "slab_bonds_parted": {"C–H": 1, "C–Si": 2, "Si–Si": 1}, "largest_move_of_a_slab_atom_but_H_ang": 2.21, "bader_charge_e": -5.3, "atoms'_Hirshfeld_moments_muB": [0.0, 0.0, 0.0, 0.0, 0.0], "moment_of_the_cell_muB": 0.0, "highest_filled_and_lowest_empty_level_on_the_mesh_from_the_vacuum_eV": [-4.16, -4.0], "distance_to_its_periodic_image_ang": 5.8, "atoms_from_its_middle_ang": ["Pt -0.37 -0.65 1.28", "Pt 0.67 -3.06 1.41", "Pt -0.75 1.54 -0.20", "Pt -0.78 3.91 -1.47", "Pt 1.23 -1.73 -1.01"], "nearest_slab_atoms_ang": ["H -0.34 -1.83 2.48", "C -1.05 1.12 1.88", "C 0.57 -4.18 3.11", "Si 1.16 -4.05 -0.54", "Si -2.73 4.97 -2.00", "Si 3.22 -2.67 -1.76", "Si -0.99 -0.67 -0.98", "Si 1.15 3.05 -0.41", "Si 3.02 -0.21 -0.61", "Si -0.66 6.20 -0.81", "Si -0.89 4.05 -3.90", "Si -2.81 2.87 -0.57", "Si 1.10 0.73 -1.63", "Si -0.84 -2.86 -1.81", "H 0.98 -3.57 3.93", "H 1.15 -5.09 3.01", "H -0.47 -4.42 3.35", "H -0.37 1.70 2.51", "H -2.07 1.16 2.24", "Si -2.85 0.73 -1.66", "H 2.33 0.21 1.72", "H -2.53 -2.57 1.27", "H -2.08 -4.24 1.54", "H -3.50 -0.53 1.34", "H 1.54 -6.09 1.25", "H 3.79 -3.88 1.29", "H 3.35 -1.21 1.59", "H -0.72 -6.04 1.33", "H 0.68 3.63 1.92", "C 1.58 3.27 1.42", "H -2.56 3.61 1.75"]}}, "lone_adatom": {"binding_against_the_free_atom_eV": {"PBEsol": 4.56}, "in_r²SCAN+rVV10": {"each_atom's_nearest_in_the_slab_ang": ["C 2.03, Si 2.16"], "heights_over_the_clean_slab's_highest_atom_but_H_ang": [-0.3], "slab_bonds_parted": {"C–Si": 1}, "largest_move_of_a_slab_atom_but_H_ang": 1.62, "atoms'_Hirshfeld_moments_muB": [0.0], "moment_of_the_cell_muB": 0.0, "highest_filled_and_lowest_empty_level_on_the_mesh_from_the_vacuum_eV": [-4.24, -3.23]}}, "free_atom's_unpaired_electrons": {"r²SCAN+rVV10": 2.0, "PBEsol": 2.0, "HSE06+D3(BJ)": 2.0}, "bulk_metal_cohesive_energy_eV": {"r²SCAN+rVV10": 6.11, "PBEsol": 6.41}, "clean_slab_in_r²SCAN+rVV10": {"band_edges_from_the_vacuum_on_a_3x3_mesh_through_Gamma_eV": [-3.96, -2.72]}, "other_runs": "Those of the lone adatom, the clean slab and the other references are in this pair's record of two atoms, and each smaller cluster's in its own.", "notes_on_the_results": {"doubts": ["The lone adatom has reacted with the surface and this cluster hasn't, so its bindings against lone adatoms include the cost of undoing that, and don't say how atoms bind when they meet on the intact surface.", "The lowest cluster of 3 lies at another depth than this size's, by over 1.5 Å. So a binding that counts from such a one includes a change of place, and can be large and of either sign.", "With 5 Pt a learned potential gave a lower structure that came too near its periodic image, such as an endless chain, so a larger cell may hold a lower and longer shape.", "No structure on an intact surface was found with 1 Pt, so the energies use the reacted one, and include its reaction.", "With 2, 3, 4 and 5 Pt a reacted structure lies lower in r²SCAN+rVV10, so the intact ones that the energies use are only metastable.", "The program questioned the state or energy of the free atom in PBEsol (fractionally_occupied_shell) and the free atom in rev-vdW-DF2 (fractionally_occupied_shell)."]}, "run_times": ["relaxations with a learned potential, and not DFT, 5 runs (104 atoms): 1 to 28 s each on one shared H100.", "search for a cluster's structures on the learned potential PET-MAD-S v1.6.0 (104 atoms): 599 s on 8 vCPUs (Intel Xeon).", "search for a cluster's structures on the learned potential PET-OMat-S v1.0.0 (104 atoms): 741 s on 8 vCPUs (Intel Xeon).", "r²SCAN+rVV10 points of a first look at a cluster, in the DFT code, 8 runs (104 atoms): 80 to 346 s each on 8 vCPUs (AMD EPYC, AMD EPYC 9755, Intel Xeon).", "r²SCAN+rVV10 points of a first look at a cluster (first steps chosen on PET-OMat-S v1.0.0, corrected to them), in the DFT code, 15 runs (104 atoms): 87 to 306 s each on 8 vCPUs (AMD EPYC, AMD EPYC 9755, Intel Xeon).", "r²SCAN+rVV10 points of a first look at a cluster (first steps chosen on PET-MAD-S v1.6.0, corrected to them), in the DFT code, 5 runs (104 atoms): 94 to 290 s each on 8 vCPUs (AMD EPYC, Intel Xeon).", "r²SCAN+rVV10 points that relax a cluster (first steps chosen on PET-OMat-S v1.0.0, corrected to them), in the DFT code, 4 runs (104 atoms): 132 to 1,607 s each on 8 vCPUs (AMD EPYC, Intel Xeon).", "r²SCAN+rVV10 points that relax a cluster, in the DFT code, 5 runs (104 atoms): 51 to 955 s each on 8 vCPUs (AMD EPYC, AMD EPYC 9755, Intel Xeon).", "r²SCAN+rVV10 points that relax a cluster (first steps chosen on PET-MAD-S v1.6.0, corrected to them), in the DFT code, 2 runs (104 atoms): 83 to 115 s each on 8 vCPUs (AMD EPYC, Intel Xeon).", "r²SCAN+rVV10 points that relax a cluster, with the search for lower states, in the DFT code, 4 runs (104 atoms): 332 to 1,439 s each on 16 vCPUs (AMD EPYC, Intel Xeon, Intel Xeon 6975P-C).", "search for a cluster's structures at the lone adatom's depth, on the learned potential PET-MAD-S v1.6.0, 2 runs (104 atoms): 426 to 427 s each on 16 vCPUs (AMD EPYC).", "search for a cluster's structures at the lone adatom's depth, on the learned potential PET-OMat-S v1.0.0, 2 runs (104 atoms): 257 to 289 s each on 16 vCPUs (AMD EPYC, Intel Xeon).", "r²SCAN+rVV10 points that relax a cluster, with the search for lower states (first steps chosen on PET-OMat-S v1.0.0, corrected to them), in the DFT code (104 atoms): 767 s on 16 vCPUs (Intel Xeon).", "r²SCAN+rVV10 points of a first look at a cluster (first steps chosen on PET-MAD-S v1.6.0, corrected to them), in the DFT code (104 atoms): 21 s on one H100.", "r²SCAN+rVV10 points of a first look at a cluster (first steps chosen on PET-OMat-S v1.0.0, corrected to them), in the DFT code (104 atoms): 19 s on one H100.", "r²SCAN+rVV10 points that relax a cluster (first steps chosen on PET-MAD-S v1.6.0, corrected to them), in the DFT code (104 atoms): 41 s on one H100.", "r²SCAN+rVV10 points that relax a cluster, with the search for lower states (first steps chosen on PET-MAD-S v1.6.0, corrected to them), in the DFT code (104 atoms): 53 s on one H100.", "PBEsol points that relax a cluster, with the search for lower states, in the DFT code, 3 runs (104 atoms): 356 to 1,074 s each on 16 vCPUs (AMD EPYC, Intel Xeon).", "rev-vdW-DF2 points that relax a cluster, with the search for lower states, in the DFT code, 2 runs (104 atoms): 533 to 1,530 s each on 16 vCPUs (AMD EPYC, AMD EPYC 9755).", "r²SCAN+rVV10 single points of a cluster lifted off its slab, with the search for lower states, in the DFT code, 2 runs (5 atoms): 890 to 1,180 s each on 8 vCPUs (Intel Xeon)."]}